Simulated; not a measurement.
{"material": "P6₃/mmc InSe(0001) on R3m MoS₂(0001)", "family": "junctions of semiconductors and insulators", "design": {"substrate": "MoS2 R3m", "film": "InSe", "fit": 1}, "method": "One abrupt interface between two stoichiometric slabs in vacuum, at 0 K, with the film strained to the substrate. Indices are on the axes of each space group's standard setting. Each crystal was relaxed beforehand in r²SCAN+rVV10 in VASP. The learned potential PET-MAD ranked its faces and endings, and with D3 chose the arrangement, and but for magnetic metals and some other magnets set the film's thinning and inner displacements and each slab's far face, which DFT holds as they are. r²SCAN+rVV10 in our DFT code (PAW, 480 eV, dipole correction) relaxed up to 6 Å on each side of the interface, and the same atoms of each slab alone, for up to three pairs of endings. The values are those of the pair with the highest work of separation less the cost of its two cuts, which is the potential's less what the bare slabs gain in DFT. Band edges are those of the unstrained bulk crystals in HSE06, plus any spin–orbit shift from r²SCAN in VASP, lined up by the atoms' potentials in each slab's middle, and followed to the interface along any field there.", "check_against_measurements": {"summary": "The valence offsets were compared with published measurements on 103 pairs, whatever face was measured, and the conduction offsets on 40, many of them derived from measured gaps. They were 0.91 and 0.93 eV off (root mean square). Half of the valence offsets were within 0.38 eV, but 19 missed by over 1 eV, and the worst by 3.9 eV. Sorted afterwards, those with a face that is said to be made neutral by a partly filled plane, or with a warning of a field, did no better than predicting no change, and those with a gap of over 6 eV were about 1.2 eV off. The work and the dipole are unchecked. About a fifth of the library was added after this comparison: most of its magnets, ordered alloys and semimetals, every crystal of over 24 atoms, and those with Pr, Nd or a noble gas.", "properties": {"valence offset": {"bar": "missed, with a mean error in a change of 0.92 eV, against a bar of 0.35 and 1.76 for predicting no change", "least_change_taken_as_resolved": "0.95 eV"}, "conduction offset": {"bar": "missed, with a mean error in a change of 0.70 eV, against a bar of 0.35 and 1.42 for predicting no change", "least_change_taken_as_resolved": "0.95 eV"}}}, "known_limit": "Our DFT code often warns that a k-mesh, which is shifted off Γ, lacks the crystal's symmetry. For 107 bulk crystals with that warning, the HSE06 gaps were within 0.1 eV of VASP's. Its effect on the slabs is untested.", "warnings": ["Nothing tests how far the two crystals would react in time, or whether this interface could be grown. Other faces, endings or oxygen contents can give very different values."], "substrate": {"formula": "MoS2", "space_group": "R3m", "lattice_lengths_A": [3.178, 3.178, 18.608], "face": "(0001)", "cells_in_the_ending": 1, "outer_planes_before_relaxing": "S, Mo at 1.6 Å", "on_the_relaxed_bare_face": "each element's outermost atom lies at a depth of 0.0 Å for S and 1.6 Å for Mo", "hse06_gap_eV": 1.41, "r2scan_rvv10_gap_without_spin_orbit_coupling_eV": 1.02, "spin_orbit_coupling_included": true, "bare_ionisation_energy_eV": 5.74, "bare_electron_affinity_eV": 4.33}, "film": {"formula": "InSe", "space_group": "P6_3/mmc", "lattice_lengths_A": [4.026, 4.026, 16.911], "face": "(0001)", "cells_in_the_ending": 1, "outer_planes_before_relaxing": "Se, In at 1.3 Å", "on_the_relaxed_bare_face": "each element's outermost atom lies at a depth of 0.0 Å for Se and 1.2 Å for In", "note": "The lattice lengths are the unstrained crystal's, and the bare levels the strained film's.", "hse06_gap_eV": 1.12, "r2scan_rvv10_gap_without_spin_orbit_coupling_eV": 0.81, "spin_orbit_coupling_included": true, "bare_ionisation_energy_eV": 5.75, "bare_electron_affinity_eV": 4.62}, "fit": "4 cells of InSe(0001) on 7 of MoS₂(0001), with [2-1-10] along [41-50], in 61.2 Å² and 132 atoms; the film is strained by +4.4% and +4.4% in the plane and −3.0% along its normal", "values": {"valence_offset_eV": 0.02, "conduction_offset_eV": -0.27, "work_of_separation_J_per_m2": 0.24, "shortest_distance_across_A": 3.38, "interface_dipole_eV": 0.03, "alignment": "between types I and II, as the two valence edges are nearly level"}, "standard_errors": {}, "definitions": {"valence_offset_eV": "The film's valence edge less the substrate's.", "conduction_offset_eV": "The film's conduction edge less the substrate's.", "work_of_separation_J_per_m2": "The energy to part the interface into two relaxed slabs, with the film still strained.", "shortest_distance_across_A": "The shortest distance between an atom of the substrate and one of the film.", "interface_dipole_eV": "How far joining raises the film's levels against the substrate's, from where a common vacuum level puts them."}, "search": ["the learned potential PET-MAD, with D3's dispersion, relaxed 32 placings, and has a work of separation of 0.28 J/m² for this one", "MoS₂ ends, before relaxing and in one cell of its face, in S, Mo at 1.6 Å", "InSe ends, before relaxing and in one cell of its face, in Se, In at 1.3 Å"], "other_endings": [], "bonding": "shortest distance across 3.38 Å (Se–S, the film's atom first); contacts within 1.17 times their covalent radii and 0.7 Å of both atoms' shortest: none", "structure": {"cell_A": [[-1.589, 8.256, 0.0], [-6.355, -5.504, 0.0], [0.0, 0.0, 60.48]], "symbols": "S Mo S S Mo S S Mo S S Mo S S Mo S S Mo S S Mo S S Mo S S Mo S S Mo S S Mo S S Mo S S Mo S S Mo S S Mo S S Mo S S Mo S S Mo S S Mo S S Mo S S Mo S S Mo S S Mo S S Mo S S Mo S S Mo S S Mo S S Mo S Se In In Se Se In In Se Se In In Se Se In In Se Se In In Se Se In In Se Se In In Se Se In In Se Se In In Se Se In In Se Se In In Se Se In In Se", "substrate_atoms": 84, "positions_from_the_learned_potential_A": [[-3.18, -1.83, 7.02], [-3.18, 0.01, 8.58], [-3.18, -1.82, 10.13], [-4.77, -2.75, 13.17], [-4.77, -0.92, 14.72], [-4.77, -2.75, 16.28], [-4.77, -0.92, 19.37], [-3.18, -1.83, 20.92], [-4.77, -0.92, 22.48], [-3.18, -1.84, 25.51], [-3.17, -0.01, 27.07], [-3.17, -1.85, 28.62], [-4.77, 0.93, 7.02], [-4.77, 2.76, 8.58], [-4.77, 0.93, 10.13], [-6.36, 0.0, 13.17], [-6.36, 1.83, 14.72], [-6.36, 0.0, 16.28], [-6.36, 1.83, 19.37], [-4.77, 0.92, 20.92], [-6.36, 1.83, 22.48], [-4.76, 0.9, 25.51], [-4.76, 2.74, 27.05], [-4.75, 0.91, 28.62], [-1.59, 0.93, 7.02], [-1.59, 2.76, 8.58], [-1.59, 0.93, 10.13], [-3.18, 0.0, 13.17], [-3.18, 1.83, 14.72], [-3.18, 0.0, 16.28], [-3.18, 1.83, 19.37], [-1.59, 0.92, 20.92], [-3.18, 1.83, 22.48], [-1.58, 0.91, 25.51], [-1.58, 2.75, 27.05], [-1.58, 0.92, 28.62], [-3.18, 3.68, 7.02], [-3.18, 5.51, 8.58], [-3.18, 3.68, 10.13], [-4.77, 2.75, 13.17], [-4.77, 4.59, 14.72], [-4.77, 2.75, 16.28], [-4.77, 4.59, 19.37], [-3.18, 3.67, 20.92], [-4.77, 4.59, 22.48], [-3.17, 3.66, 25.5], [-3.18, 5.5, 27.06], [-3.18, 3.66, 28.59], [-6.36, 3.68, 7.02], [-4.77, -2.74, 8.58], [-6.36, 3.68, 10.13], [-0.0, 0.0, 13.17], [-6.36, -3.67, 14.72], [-7.94, 2.75, 16.28], [-6.36, -3.67, 19.37], [-6.36, 3.67, 20.92], [-6.36, -3.67, 22.48], [-6.35, 3.66, 25.51], [-4.76, -2.76, 27.07], [-6.34, 3.66, 28.62], [-6.36, -1.83, 7.02], [-6.36, 0.01, 8.58], [-6.36, -1.82, 10.13], [-1.59, 2.75, 13.17], [-1.59, 4.59, 14.72], [-1.59, 2.75, 16.28], [-1.59, 4.59, 19.37], [-6.36, -1.83, 20.92], [-1.59, 4.59, 22.48], [-6.35, -1.84, 25.51], [-6.35, -0.01, 27.07], [-6.36, -1.83, 28.62], [-1.59, 6.43, 7.02], [-0.0, 0.01, 8.58], [-1.59, 6.43, 10.13], [-3.18, 5.5, 13.17], [-1.59, -0.92, 14.72], [-3.18, 5.5, 16.28], [-1.59, -0.92, 19.37], [-1.59, 6.42, 20.92], [-1.59, -0.92, 22.48], [-1.58, 6.42, 25.51], [-7.94, 2.74, 27.07], [-1.59, 6.41, 28.62], [-2.27, -0.36, 53.46], [-2.27, 6.06, 52.29], [-2.27, 6.06, 49.49], [-2.27, -0.36, 48.32], [-2.27, 6.06, 45.26], [-2.27, -0.36, 44.09], [-2.27, -0.36, 41.29], [-2.27, 6.06, 40.12], [-2.27, -0.36, 37.06], [-2.27, 6.06, 35.9], [-2.27, 6.07, 33.1], [-2.27, -0.36, 31.93], [-3.06, 3.77, 53.46], [-1.47, 1.94, 52.29], [-1.48, 1.93, 49.49], [-3.06, 3.77, 48.32], [-1.48, 1.93, 45.26], [-3.06, 3.77, 44.09], [-3.06, 3.77, 41.29], [-1.47, 1.93, 40.12], [-3.07, 3.77, 37.06], [-1.47, 1.93, 35.89], [-1.47, 1.92, 33.09], [-3.06, 3.77, 31.97], [-5.45, -3.11, 53.46], [-5.45, 3.31, 52.29], [-5.45, 3.31, 49.49], [-5.45, -3.11, 48.32], [-5.45, 3.31, 45.26], [-5.45, -3.11, 44.09], [-5.45, -3.11, 41.29], [-5.45, 3.31, 40.12], [-5.45, -3.11, 37.06], [-5.45, 3.31, 35.9], [-5.45, 3.31, 33.1], [-5.44, -3.12, 31.92], [-6.24, 1.02, 53.46], [-4.65, -0.82, 52.29], [-4.65, -0.82, 49.49], [-6.24, 1.02, 48.32], [-4.65, -0.82, 45.26], [-6.24, 1.02, 44.09], [-6.24, 1.02, 41.29], [-4.65, -0.82, 40.12], [-6.24, 1.02, 37.06], [-4.65, -0.82, 35.89], [-4.66, -0.82, 33.08], [-6.25, 1.02, 31.93]], "relaxed_positions_A": [[-3.18, -1.83, 7.02], [-3.18, 0.01, 8.58], [-3.18, -1.82, 10.13], [-4.77, -2.75, 13.17], [-4.77, -0.92, 14.72], [-4.77, -2.75, 16.28], [-4.77, -0.92, 19.37], [-3.18, -1.83, 20.92], [-4.77, -0.92, 22.48], [-3.18, -1.84, 25.51], [-3.17, -0.01, 27.07], [-3.17, -1.85, 28.62], [-4.77, 0.93, 7.02], [-4.77, 2.76, 8.58], [-4.77, 0.93, 10.13], [-6.36, 0.0, 13.17], [-6.36, 1.83, 14.72], [-6.36, 0.0, 16.28], [-6.36, 1.83, 19.37], [-4.77, 0.92, 20.92], [-6.36, 1.83, 22.48], [-4.76, 0.9, 25.51], [-4.76, 2.74, 27.05], [-4.75, 0.91, 28.62], [-1.59, 0.93, 7.02], [-1.59, 2.76, 8.58], [-1.59, 0.93, 10.13], [-3.18, 0.0, 13.17], [-3.18, 1.83, 14.72], [-3.18, 0.0, 16.28], [-3.18, 1.83, 19.37], [-1.59, 0.92, 20.92], [-3.18, 1.83, 22.48], [-1.58, 0.91, 25.51], [-1.58, 2.75, 27.05], [-1.58, 0.92, 28.62], [-3.18, 3.68, 7.02], [-3.18, 5.51, 8.58], [-3.18, 3.68, 10.13], [-4.77, 2.75, 13.17], [-4.77, 4.59, 14.72], [-4.77, 2.75, 16.28], [-4.77, 4.59, 19.37], [-3.18, 3.67, 20.92], [-4.77, 4.59, 22.48], [-3.17, 3.66, 25.5], [-3.18, 5.5, 27.06], [-3.18, 3.66, 28.59], [-6.36, 3.68, 7.02], [-4.77, -2.74, 8.58], [-6.36, 3.68, 10.13], [0.0, 0.0, 13.17], [-6.36, -3.67, 14.72], [-7.94, 2.75, 16.28], [-6.36, -3.67, 19.37], [-6.36, 3.67, 20.92], [-6.36, -3.67, 22.48], [-6.35, 3.66, 25.51], [-4.76, -2.76, 27.07], [-6.34, 3.66, 28.62], [-6.36, -1.83, 7.02], [-6.36, 0.01, 8.58], [-6.36, -1.82, 10.13], [-1.59, 2.75, 13.17], [-1.59, 4.59, 14.72], [-1.59, 2.75, 16.28], [-1.59, 4.59, 19.37], [-6.36, -1.83, 20.92], [-1.59, 4.59, 22.48], [-6.35, -1.84, 25.51], [-6.35, -0.01, 27.07], [-6.36, -1.83, 28.62], [-1.59, 6.43, 7.02], [-0.0, 0.01, 8.58], [-1.59, 6.43, 10.13], [-3.18, 5.5, 13.17], [-1.59, -0.92, 14.72], [-3.18, 5.5, 16.28], [-1.59, -0.92, 19.37], [-1.59, 6.42, 20.92], [-1.59, -0.92, 22.48], [-1.58, 6.42, 25.51], [-7.94, 2.74, 27.07], [-1.59, 6.41, 28.62], [-2.27, -0.36, 53.46], [-2.27, 6.06, 52.29], [-2.27, 6.06, 49.49], [-2.27, -0.36, 48.32], [-2.27, 6.06, 45.26], [-2.27, -0.36, 44.09], [-2.27, -0.36, 41.29], [-2.27, 6.06, 40.12], [-2.27, -0.36, 37.06], [-2.27, 6.06, 35.9], [-2.27, 6.07, 33.1], [-2.27, -0.36, 31.93], [-3.06, 3.77, 53.46], [-1.47, 1.94, 52.29], [-1.48, 1.93, 49.49], [-3.06, 3.77, 48.32], [-1.48, 1.93, 45.26], [-3.06, 3.77, 44.09], [-3.06, 3.77, 41.29], [-1.47, 1.93, 40.12], [-3.07, 3.77, 37.06], [-1.47, 1.93, 35.89], [-1.47, 1.92, 33.09], [-3.06, 3.77, 31.97], [-5.45, -3.11, 53.46], [-5.45, 3.31, 52.29], [-5.45, 3.31, 49.49], [-5.45, -3.11, 48.32], [-5.45, 3.31, 45.26], [-5.45, -3.11, 44.09], [-5.45, -3.11, 41.29], [-5.45, 3.31, 40.12], [-5.45, -3.11, 37.06], [-5.45, 3.31, 35.9], [-5.45, 3.31, 33.1], [-5.44, -3.12, 31.92], [-6.24, 1.02, 53.46], [-4.65, -0.82, 52.29], [-4.65, -0.82, 49.49], [-6.24, 1.02, 48.32], [-4.65, -0.82, 45.26], [-6.24, 1.02, 44.09], [-6.24, 1.02, 41.29], [-4.65, -0.82, 40.12], [-6.24, 1.02, 37.06], [-4.65, -0.82, 35.89], [-4.66, -0.82, 33.08], [-6.25, 1.02, 31.93]], "largest_force_eV_per_A": 0.068}, "run_times": ["structure search with the learned potential PET-MAD and D3 (132 atoms): 190 s on 16 vCPUs (AMD EPYC).", "r²SCAN+rVV10 potentials and edges of a bulk crystal in our DFT code, 2 runs (3 to 8 atoms): 8 to 9 s each on 16 vCPUs (AMD EPYC, Intel Xeon).", "HSE06 band edges of a bulk crystal in our DFT code, 2 runs (3 to 8 atoms): 14 to 17 s each on 16 vCPUs (AMD EPYC, Intel Xeon).", "r²SCAN+rVV10 relaxation of a slab in our DFT code, 3 runs (48 to 132 atoms): 22 to 64 s each on 16 vCPUs (AMD EPYC).", "r²SCAN+rVV10 single point of a slab in our DFT code, 3 runs (48 to 132 atoms): 69 to 258 s each on 16 vCPUs (AMD EPYC, Intel Xeon)."]}